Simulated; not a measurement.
{"series": "On fluorinated β-Ga₂O₃(010), with 11.6 F per nm², one Ga atom takes one PEt₃ after another", "what_changes": "their number", "about": "These values are gathered from the members' own records, and the series may have further members that aren't given here. A pair of members is compared in the methods that have both. The methods disagree on it if two put it in opposite orders, each by more than any stated margin, and it's otherwise too close to tell if one is within that margin. Signs are counted likewise. A percentage is null where the mean size is within the margin. Agreement between methods doesn't show that they're right.", "quantities": [{"quantity": "the energy of the whole removal from this site, in eV", "methods_and_checks": ["A model of a step in thermal atomic layer etching. Materials and reagents are varied systematically, so this pair needn't be a known or workable etch. Each value is the energy of its equation's right side less the left, so a large positive one is a very unfavourable step. What isn't in square brackets is a gas. Each gas is the one written molecule, though some would condense or form dimers, as those of Al and Ga do strongly. Plane-wave PAW DFT, with no zero-point terms. Learned potentials proposed the structures, r²SCAN+rVV10 converged them, and any other method is a single point on those. RPBE has no dispersion term, so can put a state that dispersion binds, as it does a large adsorbed molecule, far too high. This sort of step hasn't been checked against measurements on surfaces. With two or more ligands on the atom, one search alone can miss a far lower form. "], "members": [{"member": "1", "note": "[surface] + PEt₃ → [vacancy] + GaF₃(PEt₃). In r²SCAN+rVV10 the vacancy can heal by 1.2 eV. The whole face can rebuild to a lower form.", "r²SCAN+rVV10": 2.97, "HSE06-D3(BJ)": 2.42, "rev-vdW-DF2": 2.2, "RPBE": 0.76, "ωB97M-V": 3.06}, {"member": "2", "note": "[surface] + 2 PEt₃ → [vacancy] + GaF₃(PEt₃)₂. In r²SCAN+rVV10 the vacancy can heal by 1.2 eV. The whole face can rebuild to a lower form.", "r²SCAN+rVV10": 2.15, "HSE06-D3(BJ)": 1.69, "rev-vdW-DF2": 1.5, "RPBE": 0.53, "ωB97M-V": 2.33}], "agreement": {"margin": 0.03, "all methods but RPBE": {"on_each_member's_sign": {"agree": 2, "disagree": 0}, "on_each_pair's_order": {"agree": 1, "disagree": 0}}, "all methods": {"on_each_member's_sign": {"agree": 2, "disagree": 0}, "on_each_pair's_order": {"agree": 1, "disagree": 0}}, "HSE06-D3(BJ) against r²SCAN+rVV10": {"on_each_member's_sign": {"agree": 2, "disagree": 0}, "on_each_pair's_order": {"agree": 1, "disagree": 0}, "mean_difference": -0.505, "mean_absolute_difference_as_percent_of_the_mean_size": 19.7, "mean_absolute_difference_in_changes_between_members_as_percent_of_their_mean_size": 11.0}, "rev-vdW-DF2 against r²SCAN+rVV10": {"on_each_member's_sign": {"agree": 2, "disagree": 0}, "on_each_pair's_order": {"agree": 1, "disagree": 0}, "mean_difference": -0.71, "mean_absolute_difference_as_percent_of_the_mean_size": 27.7, "mean_absolute_difference_in_changes_between_members_as_percent_of_their_mean_size": 14.6}, "ωB97M-V against r²SCAN+rVV10": {"on_each_member's_sign": {"agree": 2, "disagree": 0}, "on_each_pair's_order": {"agree": 1, "disagree": 0}, "mean_difference": 0.135, "mean_absolute_difference_as_percent_of_the_mean_size": 5.3, "mean_absolute_difference_in_changes_between_members_as_percent_of_their_mean_size": 11.0}, "RPBE against r²SCAN+rVV10": {"on_each_member's_sign": {"agree": 2, "disagree": 0}, "on_each_pair's_order": {"agree": 1, "disagree": 0}, "mean_difference": -1.92, "mean_absolute_difference_as_percent_of_the_mean_size": 74.8, "mean_absolute_difference_in_changes_between_members_as_percent_of_their_mean_size": 72.0}}}]}